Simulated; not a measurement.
{"formula": "Na6WN4", "space_group": "P6_3mc", "property": "orbital make-up of the electronic states", "method": {"name": "r²SCAN, with Löwdin's projections of the states", "program": "our DFT code", "known_error": "In our tests on 61 crystals, our DFT code and VASP agreed within 0.05 eV on a centre and 1 point on a share nine times in ten, but another choice of orbitals often changes a share by 10 to 60% of itself, and typically moves a centre by 0.1 eV, or by 0.3 for an early metal's d and 0.7 for a metal's p."}, "notes": ["Our DFT code projects the states on free atoms' orbitals, made orthogonal by Löwdin's method, and our own script averages over energy, so counts and shares are approximate.", "A shell's centre is the mean energy of the middle 80% of its filled states, over all its element's atoms, and its marks are the means around their 10% and 90% points. Its count includes its share of the bonds, so a formally empty shell has one too.", "What a shell has below the lowest energy that is counted, as in the 2s bands of N, O and F, is left out, so its count can be short.", "Energies are from the valence-band top, and states are counted down to −12 eV. A shell may have gaps between its marks, so its centre is a mean and needn't be a level. Weight in a distant band can pull a mark far out, and the centre too.", "The shares of the highest filled and the lowest empty state are means over any states that are degenerate with them. Those within 0.3 eV can differ, since a flatter band nearby can outweigh that state.", "These states are calculated without spin–orbit coupling, which would split W 5d.", "The remaining notes are on the crystal's structure and ground state.", "The gap in r²SCAN is typically 20 to 30% too narrow, by our tests."], "caution": "Some of these results are doubtful; see the notes after them.", "values": {"filled_shells": {"W 5d": {"electrons_per_atom": 3.7, "centre_eV": -3.06, "lower_mark_eV": -3.4, "upper_mark_eV": -2.6}, "N 2p": {"electrons_per_atom": 4.4, "centre_eV": -1.53, "lower_mark_eV": -3.3, "upper_mark_eV": -0.2}}, "shares_within_0.3_eV_of_the_valence_band_top_percent": {"N 2p": 95, "the rest": 5}, "shares_within_0.3_eV_of_the_conduction_band_bottom_percent": {"W 5d": 9, "N 2p": 7, "the rest": 84}, "shares_of_the_highest_filled_state_percent": {"N 2p": 97, "the rest": 3}, "shares_of_the_lowest_empty_state_percent": {"N 2p": 8, "the rest": 92}}, "structure": {"cell": {"a": 7.819, "c": 6.09}, "sites": [["Na", "6c", 0.1413, 0.8587, 0], ["Na", "6c", 0.4594, 0.5406, 0.3095], ["W", "2b", "1/3", "2/3", 0.7163], ["N", "2b", "1/3", "2/3", 0.0239], ["N", "6c", 0.2011, 0.7989, 0.6145]], "relaxed_in": "r²SCAN", "starting_structure": "a guess, made by putting other elements into another crystal's structure, and relaxing or resizing it with learned potentials"}, "ground_state": {"method": "r²SCAN", "program": "our DFT code", "energy_above_hull_meV_per_atom": 0, "magnetic_order": "none"}, "notes_on_the_results": {"notes": ["The rest of the states lies in shells that aren't named, such as most elements' outer s, or in no orbital, as between the atoms. At the conduction-band bottom it is so large that the named shells are a poor description. Most metals' empty p shells aren't projected on, so their neighbours' counts and shares take in part of that weight."]}, "run_times": {"this_property": ["Our DFT code, r²SCAN single point with density of states (22 atoms, 4×4×4 k-mesh, 576-point k-mesh for the density of states): 35 s on 16 vCPUs (Intel Xeon)."]}}